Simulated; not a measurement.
{"material": "P-42m AgIn₅Se₈(001) on Pbam PbZrO₃(001)", "family": "junctions of semiconductors and insulators", "design": {"substrate": "PbZrO3", "film": "AgIn5Se8", "fit": 1}, "method": "One abrupt interface between two stoichiometric slabs in vacuum, at 0 K, with the film strained to the substrate. Indices are on the axes of each space group's standard setting. Each crystal was relaxed beforehand in r²SCAN+rVV10 in VASP. The learned potential PET-MAD ranked its faces and endings, and with D3 chose the arrangement, and but for magnetic metals and some other magnets set the film's thinning and inner displacements and each slab's far face, which DFT holds as they are. r²SCAN+rVV10 in our DFT code (PAW, 480 eV, dipole correction) relaxed up to 6 Å on each side of the interface, and the same atoms of each slab alone, for up to three pairs of endings. The values are those of the pair with the highest work of separation less the cost of its two cuts, which is the potential's less what the bare slabs gain in DFT. Band edges are those of the unstrained bulk crystals in HSE06, plus any spin–orbit shift from r²SCAN in VASP, lined up by the atoms' potentials in each slab's middle, and followed to the interface along any field there.", "check_against_measurements": {"summary": "The valence offsets were compared with published measurements on 103 pairs, whatever face was measured, and the conduction offsets on 40, many of them derived from measured gaps. They were 0.91 and 0.93 eV off (root mean square). Half of the valence offsets were within 0.38 eV, but 19 missed by over 1 eV, and the worst by 3.9 eV. Sorted afterwards, those with a face that is said to be made neutral by a partly filled plane, or with a warning of a field, did no better than predicting no change, and those with a gap of over 6 eV were about 1.2 eV off. The work and the dipole are unchecked. About a fifth of the library was added after this comparison: most of its magnets, ordered alloys and semimetals, every crystal of over 24 atoms, and those with Pr, Nd or a noble gas.", "properties": {"valence offset": {"bar": "missed, with a mean error in a change of 0.92 eV, against a bar of 0.35 and 1.76 for predicting no change", "least_change_taken_as_resolved": "0.95 eV"}, "conduction offset": {"bar": "missed, with a mean error in a change of 0.70 eV, against a bar of 0.35 and 1.42 for predicting no change", "least_change_taken_as_resolved": "0.95 eV"}}}, "warnings": ["Only those faces of PbZrO₃ that have small cells were tried, so it may have one of lower energy.", "Nothing tests how far the two crystals would react in time, or whether this interface could be grown. Other faces, endings or oxygen contents can give very different values."], "caution": "Some of these results are doubtful; see the notes after them.", "substrate": {"formula": "PbZrO3", "space_group": "Pbam", "lattice_lengths_A": [5.88, 11.804, 8.193], "face": "(001)", "cells_in_the_ending": 1, "outer_planes_before_relaxing": "O₄, Zr₄O₄ at 0.5 Å, Pb₄O₄ at 2.4 Å", "on_the_relaxed_bare_face": "each element's outermost atom lies at a depth of 0.0 Å for O, 0.4 Å for Zr and 2.2 Å for Pb", "hse06_gap_eV": 3.53, "r2scan_rvv10_gap_without_spin_orbit_coupling_eV": 3.12, "spin_orbit_coupling_included": true, "bare_ionisation_energy_eV": 5.81, "bare_electron_affinity_eV": 2.28}, "film": {"formula": "AgIn5Se8", "space_group": "P-42m", "lattice_lengths_A": [5.809, 5.809, 11.733], "face": "(001)", "cells_in_the_ending": 2, "outer_planes_before_relaxing": "Ag, Se₄ at 1.4 Å, In₄ at 2.9 Å", "on_the_relaxed_bare_face": "each element's outermost atom lies at a depth of 0.0 Å for Ag, 0.1 Å for Se and 1.6 Å for In", "note": "The lattice lengths are the unstrained crystal's, and the bare levels the strained film's.", "hse06_gap_eV": 1.18, "r2scan_rvv10_gap_without_spin_orbit_coupling_eV": 0.64, "spin_orbit_coupling_included": true, "bare_ionisation_energy_eV": 6.05, "bare_electron_affinity_eV": 4.87}, "fit": "2 cells of AgIn₅Se₈(001) on 1 of PbZrO₃(001), with [100] along [100], in 69.4 Å² and 176 atoms; the film is strained by +1.6% and +1.2% in the plane and −1.6% along its normal", "values": {"valence_offset_eV": -0.52, "conduction_offset_eV": -2.87, "work_of_separation_J_per_m2": 0.59, "shortest_distance_across_A": 2.23, "interface_dipole_eV": -0.28, "alignment": "staggered (type II), with the lower conduction edge in AgIn₅Se₈ and the higher valence edge in PbZrO₃"}, "standard_errors": {"interface_dipole_eV": 0.01}, "definitions": {"valence_offset_eV": "The film's valence edge less the substrate's.", "conduction_offset_eV": "The film's conduction edge less the substrate's.", "work_of_separation_J_per_m2": "The energy to part the interface into two relaxed slabs, with the film still strained.", "shortest_distance_across_A": "The shortest distance between an atom of the substrate and one of the film.", "interface_dipole_eV": "How far joining raises the film's levels against the substrate's, from where a common vacuum level puts them.", "standard_errors": "Rough allowances for tied endings, a field in a slab, charge in r²SCAN's bands or a semimetal's gap on the k-mesh. They aren't statistical, and leave out the method's own error."}, "search": ["the learned potential PET-MAD, with D3's dispersion, relaxed 30 placings of 3 pairs of endings, and has a work of separation of 0.74 J/m² for this one", "PbZrO₃ ends, before relaxing and in one cell of its face, in O₄, Zr₄O₄ at 0.5 Å, Pb₄O₄ at 2.4 Å", "AgIn₅Se₈(001) is made neutral by a partly filled outer plane, and ends, before relaxing and in 2 cells of its face, in Ag, Se₄ at 1.4 Å, In₄ at 2.9 Å"], "other_endings": ["in the same DFT with PbZrO₃ ending in Zr₄O₄, O₄ at 0.5 Å, Pb₄O₄ at 2.3 Å, which ranks 0.00 J/m² behind: valence offset −0.53 eV, conduction offset −2.88 eV, dipole −0.25 eV and work of separation 0.59 J/m², with a bare ionisation energy of 5.78 eV for PbZrO₃ and Ag–O nearest across (its joined cell's furthest atom, of Ag, moved 0.82 Å)", "in the same DFT with PbZrO₃ ending in Pb₄O₄, Zr₄O₄ at 1.9 Å, O₄ at 2.3 Å, which ranks 0.19 J/m² behind: valence offset +0.09 eV, conduction offset −2.26 eV, dipole +0.78 eV and work of separation 0.40 J/m², with a bare ionisation energy of 5.37 eV for PbZrO₃ and Ag–O nearest across (its joined cell's furthest atom, of Ag, moved 0.33 Å)", "another pair of endings ties with the first, in this ranking or in the potential's alone, so its values could have come first"], "bonding": "shortest distance across 2.23 Å (Ag–O, the film's atom first); contacts within 1.17 times their covalent radii and 0.7 Å of both atoms' shortest: Ag–O 1.4 per nm² at 2.23 Å, Se–Zr 5.8 per nm² at 3.02–3.16 Å", "structure": {"cell_A": [[5.88, 0.0, 0.0], [0.0, 11.804, 0.0], [0.0, 0.0, 60.48]], "symbols": "Pb Pb Pb Pb O O O O O O O O Zr Zr Zr Zr O O O O Pb Pb Pb Pb O O O O O O O O Zr Zr Zr Zr O O O O Pb Pb Pb Pb O O O O O O O O Zr Zr Zr Zr O O O O Pb Pb Pb Pb O O O O O O O O Zr Zr Zr Zr O O O O Pb Pb Pb Pb O O O O O O O O Zr Zr Zr Zr O O O O Pb Pb Pb Pb O O O O O O O O Zr Zr Zr Zr O O O O Ag Se Se Se Se In In In In Se Se Se Se In In Se Se Se Se In In In In Se Se Se Se Ag Ag Se Se Se Se In In In In Se Se Se Se In In Se Se Se Se In In In In Se Se Se Se Ag", "substrate_atoms": 120, "positions_from_the_learned_potential_A": [[0.82, 1.59, 7.06], [4.79, 10.03, 7.39], [3.76, 4.32, 7.06], [1.85, 7.67, 7.4], [1.24, 9.85, 7.36], [4.61, 2.26, 7.52], [4.18, 7.85, 7.36], [1.67, 3.64, 7.52], [0.28, 0.32, 8.95], [3.23, 5.58, 8.96], [0.26, 6.09, 9.19], [3.19, 11.62, 9.19], [4.49, 7.27, 9.33], [1.43, 4.41, 9.46], [4.36, 1.49, 9.46], [1.54, 10.44, 9.33], [5.47, 9.19, 9.47], [0.03, 3.01, 9.97], [2.97, 2.89, 9.97], [2.53, 8.52, 9.47], [1.24, 1.54, 11.45], [4.63, 10.25, 11.46], [4.18, 4.36, 11.45], [1.69, 7.46, 11.46], [1.18, 10.56, 11.39], [4.71, 1.02, 11.47], [4.12, 7.15, 11.39], [1.77, 4.88, 11.47], [0.18, 2.82, 13.23], [5.7, 8.99, 13.23], [2.76, 8.72, 13.23], [3.12, 3.09, 13.23], [1.42, 4.43, 13.5], [4.46, 7.37, 13.5], [1.52, 10.34, 13.5], [4.36, 1.47, 13.5], [0.0, 5.9, 13.68], [2.94, 0.0, 13.68], [0.0, 0.0, 13.88], [2.94, 5.9, 13.88], [1.19, 1.45, 15.54], [4.69, 10.35, 15.54], [4.13, 4.45, 15.54], [1.75, 7.35, 15.54], [1.32, 9.95, 15.54], [4.56, 1.86, 15.54], [4.26, 7.76, 15.54], [1.62, 4.04, 15.54], [0.0, 0.0, 17.2], [2.94, 5.9, 17.2], [0.0, 5.9, 17.41], [2.94, 0.0, 17.41], [4.46, 7.37, 17.59], [1.42, 4.43, 17.59], [4.36, 1.47, 17.59], [1.52, 10.34, 17.59], [5.7, 8.99, 17.85], [0.18, 2.82, 17.85], [3.12, 3.09, 17.85], [2.76, 8.72, 17.85], [1.23, 1.52, 19.64], [4.65, 10.28, 19.64], [4.17, 4.38, 19.64], [1.71, 7.42, 19.64], [1.18, 10.69, 19.64], [4.7, 1.11, 19.64], [4.12, 7.01, 19.64], [1.76, 4.79, 19.64], [0.18, 2.82, 21.42], [5.7, 8.99, 21.42], [2.76, 8.72, 21.42], [3.12, 3.09, 21.42], [1.42, 4.43, 21.69], [4.46, 7.37, 21.69], [1.52, 10.34, 21.69], [4.36, 1.47, 21.69], [0.0, 5.9, 21.87], [2.94, 0.0, 21.87], [0.0, 0.0, 22.08], [2.94, 5.9, 22.08], [1.19, 1.45, 23.74], [4.69, 10.35, 23.74], [4.13, 4.45, 23.74], [1.75, 7.35, 23.74], [1.32, 9.95, 23.74], [4.56, 1.86, 23.74], [4.26, 7.76, 23.74], [1.62, 4.04, 23.74], [0.0, 0.0, 25.39], [2.94, 5.9, 25.39], [0.0, 5.9, 25.52], [2.94, 11.8, 25.55], [4.47, 7.37, 25.78], [1.42, 4.43, 25.79], [4.36, 1.47, 25.79], [1.52, 10.34, 25.79], [5.71, 8.97, 26.03], [0.17, 2.82, 26.03], [3.11, 3.08, 26.06], [2.77, 8.72, 26.06], [1.29, 1.59, 27.99], [4.57, 10.22, 27.98], [4.24, 4.27, 28.0], [1.65, 7.54, 27.96], [1.26, 10.61, 27.84], [4.62, 1.17, 27.84], [4.25, 7.06, 27.84], [1.63, 4.75, 27.84], [0.05, 2.93, 29.55], [5.81, 8.89, 29.56], [2.87, 8.8, 29.62], [3.0, 2.97, 29.61], [1.42, 4.49, 29.8], [4.45, 7.32, 29.79], [1.48, 10.41, 29.83], [4.39, 1.38, 29.83], [0.01, 5.91, 30.03], [2.96, 11.78, 29.84], [0.02, 0.01, 30.08], [2.96, 5.88, 30.06], [2.94, 0.01, 53.42], [4.67, 10.08, 53.24], [1.46, 7.38, 53.29], [4.41, 4.45, 53.3], [1.22, 1.75, 53.23], [0.0, 0.01, 51.71], [2.92, 8.75, 51.76], [5.88, 5.91, 51.81], [2.97, 3.08, 51.76], [1.63, 10.44, 50.11], [4.31, 7.24, 50.08], [1.57, 4.58, 50.08], [4.25, 1.38, 50.11], [0.0, 8.86, 48.8], [0.0, 2.96, 48.8], [4.28, 10.46, 47.51], [1.6, 7.25, 47.51], [4.28, 4.56, 47.51], [1.6, 1.35, 47.51], [2.94, 8.86, 45.85], [0.0, 0.01, 45.85], [2.94, 2.96, 45.85], [0.0, 5.91, 45.85], [1.33, 10.19, 44.36], [4.55, 7.53, 44.36], [1.33, 4.29, 44.36], [4.55, 1.62, 44.36], [2.94, 0.01, 43.02], [2.94, 5.91, 43.02], [4.55, 10.19, 41.69], [1.33, 7.53, 41.69], [4.55, 4.29, 41.69], [1.33, 1.62, 41.69], [0.0, 0.0, 40.2], [2.94, 8.86, 40.2], [0.0, 5.91, 40.2], [2.94, 2.96, 40.2], [1.61, 10.47, 38.54], [4.27, 7.24, 38.54], [1.61, 4.57, 38.54], [4.27, 1.34, 38.54], [0.0, 8.86, 37.26], [0.0, 2.96, 37.26], [4.32, 10.47, 35.91], [1.61, 7.25, 35.91], [4.27, 4.56, 35.92], [1.56, 1.33, 35.92], [2.92, 8.9, 34.31], [5.87, 11.8, 34.2], [2.96, 2.89, 34.32], [5.87, 5.9, 34.29], [1.54, 10.37, 32.79], [4.71, 7.7, 32.85], [1.22, 4.15, 32.85], [4.45, 1.55, 32.78], [2.96, 5.93, 32.38]], "relaxed_positions_A": [[0.82, 1.59, 7.06], [4.79, 10.03, 7.39], [3.76, 4.32, 7.06], [1.85, 7.67, 7.4], [1.24, 9.85, 7.36], [4.61, 2.26, 7.52], [4.18, 7.85, 7.36], [1.67, 3.64, 7.52], [0.28, 0.32, 8.95], [3.23, 5.58, 8.96], [0.26, 6.09, 9.19], [3.19, 11.62, 9.19], [4.49, 7.27, 9.33], [1.43, 4.41, 9.46], [4.36, 1.49, 9.46], [1.54, 10.44, 9.33], [5.47, 9.19, 9.47], [0.03, 3.01, 9.97], [2.97, 2.89, 9.97], [2.53, 8.52, 9.47], [1.24, 1.54, 11.45], [4.63, 10.25, 11.46], [4.18, 4.36, 11.45], [1.69, 7.46, 11.46], [1.18, 10.56, 11.39], [4.71, 1.02, 11.47], [4.12, 7.15, 11.39], [1.77, 4.88, 11.47], [0.18, 2.82, 13.23], [5.7, 8.99, 13.23], [2.76, 8.72, 13.23], [3.12, 3.09, 13.23], [1.42, 4.43, 13.5], [4.46, 7.37, 13.5], [1.52, 10.34, 13.5], [4.36, 1.47, 13.5], [0.0, 5.9, 13.68], [2.94, 0.0, 13.68], [0.0, 0.0, 13.88], [2.94, 5.9, 13.88], [1.19, 1.45, 15.54], [4.69, 10.35, 15.54], [4.13, 4.45, 15.54], [1.75, 7.35, 15.54], [1.32, 9.95, 15.54], [4.56, 1.86, 15.54], [4.26, 7.76, 15.54], [1.62, 4.04, 15.54], [0.0, 0.0, 17.2], [2.94, 5.9, 17.2], [0.0, 5.9, 17.41], [2.94, 0.0, 17.41], [4.46, 7.37, 17.59], [1.42, 4.43, 17.59], [4.36, 1.47, 17.59], [1.52, 10.34, 17.59], [5.7, 8.99, 17.85], [0.18, 2.82, 17.85], [3.12, 3.09, 17.85], [2.76, 8.72, 17.85], [1.23, 1.52, 19.64], [4.65, 10.28, 19.64], [4.17, 4.38, 19.64], [1.71, 7.42, 19.64], [1.18, 10.69, 19.64], [4.7, 1.11, 19.64], [4.12, 7.01, 19.64], [1.76, 4.79, 19.64], [0.18, 2.82, 21.42], [5.7, 8.99, 21.42], [2.76, 8.72, 21.42], [3.12, 3.09, 21.42], [1.42, 4.43, 21.69], [4.46, 7.37, 21.69], [1.52, 10.34, 21.69], [4.36, 1.47, 21.69], [0.0, 5.9, 21.87], [2.94, 0.0, 21.87], [0.0, 0.0, 22.08], [2.94, 5.9, 22.08], [1.19, 1.45, 23.74], [4.69, 10.35, 23.74], [4.13, 4.45, 23.74], [1.75, 7.35, 23.74], [1.32, 9.95, 23.74], [4.56, 1.86, 23.74], [4.26, 7.76, 23.74], [1.62, 4.04, 23.74], [0.0, 0.0, 25.39], [2.94, 5.9, 25.39], [0.0, 5.9, 25.54], [2.94, 11.8, 25.58], [4.47, 7.36, 25.76], [1.42, 4.44, 25.77], [4.37, 1.47, 25.77], [1.51, 10.34, 25.77], [5.73, 8.96, 26.06], [0.15, 2.84, 26.06], [3.09, 3.06, 26.1], [2.79, 8.74, 26.1], [1.31, 1.59, 27.93], [4.56, 10.21, 27.92], [4.23, 4.26, 27.96], [1.65, 7.54, 27.95], [1.22, 10.67, 27.83], [4.65, 1.13, 27.84], [4.24, 7.03, 27.83], [1.64, 4.78, 27.84], [0.07, 2.92, 29.55], [5.8, 8.89, 29.55], [2.86, 8.81, 29.63], [3.02, 2.99, 29.63], [1.42, 4.48, 29.77], [4.46, 7.32, 29.76], [1.46, 10.43, 29.8], [4.41, 1.37, 29.8], [0.0, 5.91, 30.11], [2.95, 11.79, 29.86], [0.01, 0.01, 30.21], [2.95, 5.9, 30.09], [2.94, 0.01, 53.42], [4.67, 10.07, 53.23], [1.46, 7.38, 53.29], [4.41, 4.45, 53.3], [1.22, 1.75, 53.23], [0.01, 0.01, 51.71], [2.92, 8.75, 51.76], [5.88, 5.91, 51.81], [2.97, 3.07, 51.76], [1.63, 10.44, 50.1], [4.31, 7.23, 50.08], [1.57, 4.58, 50.08], [4.25, 1.38, 50.11], [0.0, 8.86, 48.8], [0.0, 2.95, 48.8], [4.29, 10.46, 47.51], [1.6, 7.25, 47.51], [4.29, 4.56, 47.51], [1.6, 1.35, 47.51], [2.94, 8.86, 45.85], [0.0, 0.0, 45.85], [2.94, 2.96, 45.85], [0.0, 5.91, 45.85], [1.33, 10.19, 44.36], [4.56, 7.53, 44.36], [1.33, 4.29, 44.36], [4.56, 1.62, 44.36], [2.94, 0.0, 43.02], [2.94, 5.91, 43.02], [4.56, 10.19, 41.69], [1.33, 7.52, 41.68], [4.56, 4.29, 41.69], [1.33, 1.62, 41.68], [0.0, 0.0, 40.19], [2.94, 8.86, 40.2], [0.0, 5.9, 40.19], [2.94, 2.96, 40.2], [1.61, 10.47, 38.54], [4.27, 7.24, 38.54], [1.61, 4.57, 38.54], [4.27, 1.34, 38.54], [0.0, 8.86, 37.26], [0.0, 2.95, 37.26], [4.32, 10.48, 35.96], [1.62, 7.24, 35.96], [4.26, 4.56, 35.97], [1.56, 1.31, 35.97], [2.92, 8.9, 34.34], [5.87, 11.8, 34.21], [2.95, 2.89, 34.35], [5.87, 5.9, 34.32], [1.57, 10.38, 32.82], [4.7, 7.7, 32.89], [1.22, 4.16, 32.89], [4.44, 1.55, 32.82], [2.97, 5.92, 32.32]], "largest_force_eV_per_A": 0.054}, "notes_on_the_results": {"warnings": ["AgIn₅Se₈'s bare levels, and so the dipole, are those of its partly filled plane, and may be far from a real surface's. So may the line-up, where the crystals hardly bond."]}, "run_times": ["structure search with the learned potential PET-MAD and D3 (176 atoms): 780 s on 16 vCPUs (AMD EPYC).", "r²SCAN+rVV10 potentials and edges of a bulk crystal in our DFT code, 2 runs (14 to 40 atoms): 7 to 16 s each on 16 vCPUs (AMD EPYC, Intel Xeon).", "HSE06 band edges of a bulk crystal in our DFT code (40 atoms): 50 s on 60 vCPUs (AMD EPYC).", "HSE06 band edges of a bulk crystal in our DFT code (14 atoms): 17 s on 16 vCPUs (AMD EPYC).", "r²SCAN+rVV10 relaxation of a slab in our DFT code, 7 runs (56 to 176 atoms): 75 to 1,364 s each on 16 vCPUs (AMD EPYC, Intel Xeon).", "r²SCAN+rVV10 single point of a slab in our DFT code, 7 runs (56 to 176 atoms): 55 to 974 s each on 16 vCPUs (AMD EPYC, Intel Xeon)."]}